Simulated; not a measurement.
{"material": "F-43m GaSb(100) on Cmcm SnSe(010)", "family": "junctions of semiconductors and insulators", "design": {"substrate": "SnSe Cmcm", "film": "GaSb", "fit": 1}, "method": "One abrupt interface between two stoichiometric slabs in vacuum, at 0 K, with the film strained to the substrate. Indices are on the axes of each space group's standard setting. Each crystal was relaxed beforehand in r²SCAN+rVV10 in VASP. The learned potential PET-MAD ranked its faces and endings, and with D3 chose the arrangement, and but for magnetic metals and some other magnets set the film's thinning and inner displacements and each slab's far face, which DFT holds as they are. r²SCAN+rVV10 in our DFT code (PAW, 480 eV, dipole correction) relaxed up to 6 Å on each side of the interface, and the same atoms of each slab alone, for up to three pairs of endings. The values are those of the pair with the highest work of separation less the cost of its two cuts, which is the potential's less what the bare slabs gain in DFT. Band edges are those of the unstrained bulk crystals in HSE06, plus any spin–orbit shift from r²SCAN in VASP, lined up by the atoms' potentials in each slab's middle, and followed to the interface along any field there.", "check_against_measurements": {"summary": "The valence offsets were compared with published measurements on 103 pairs, whatever face was measured, and the conduction offsets on 40, many of them derived from measured gaps. They were 0.91 and 0.93 eV off (root mean square). Half of the valence offsets were within 0.38 eV, but 19 missed by over 1 eV, and the worst by 3.9 eV. Sorted afterwards, those with a face that is said to be made neutral by a partly filled plane, or with a warning of a field, did no better than predicting no change, and those with a gap of over 6 eV were about 1.2 eV off. The work and the dipole are unchecked. About a fifth of the library was added after this comparison: most of its magnets, ordered alloys and semimetals, every crystal of over 24 atoms, and those with Pr, Nd or a noble gas.", "properties": {"valence offset": {"bar": "missed, with a mean error in a change of 0.92 eV, against a bar of 0.35 and 1.76 for predicting no change", "least_change_taken_as_resolved": "0.95 eV"}, "conduction offset": {"bar": "missed, with a mean error in a change of 0.70 eV, against a bar of 0.35 and 1.42 for predicting no change", "least_change_taken_as_resolved": "0.95 eV"}}}, "known_limit": "Our DFT code often warns that a k-mesh, which is shifted off Γ, lacks the crystal's symmetry. For 107 bulk crystals with that warning, the HSE06 gaps were within 0.1 eV of VASP's. Its effect on the slabs is untested.", "warnings": ["Nothing tests how far the two crystals would react in time, or whether this interface could be grown. Other faces, endings or oxygen contents can give very different values."], "caution": "Some of these results are doubtful; see the notes after them.", "substrate": {"formula": "SnSe", "space_group": "Cmcm", "lattice_lengths_A": [4.255, 11.738, 4.228], "face": "(010)", "cells_in_the_ending": 1, "outer_planes_before_relaxing": "SnSe, SnSe at 2.8 Å", "on_the_relaxed_bare_face": "each element's outermost atom lies at a depth of 0.0 Å for Sn and 0.3 Å for Se", "hse06_gap_eV": 0.49, "r2scan_rvv10_gap_without_spin_orbit_coupling_eV": 0.32, "spin_orbit_coupling_included": true, "bare_ionisation_energy_eV": 4.45, "bare_electron_affinity_eV": 3.96}, "film": {"formula": "GaSb", "space_group": "F-43m", "lattice_lengths_A": [6.11, 6.11, 6.11], "face": "(100)", "cells_in_the_ending": 2, "outer_planes_before_relaxing": "Ga, Sb₂ at 1.5 Å", "on_the_relaxed_bare_face": "each element's outermost atom lies at a depth of 0.0 Å for Ga and 0.1 Å for Sb", "note": "The lattice lengths are the unstrained crystal's, and the bare levels the strained film's.", "hse06_gap_eV": 0.61, "r2scan_rvv10_gap_without_spin_orbit_coupling_eV": 0.49, "spin_orbit_coupling_included": true, "bare_ionisation_energy_eV": 4.27, "bare_electron_affinity_eV": 3.65}, "fit": "2 cells of GaSb(100) on 2 of SnSe(010), with [001] along [101], in 36.0 Å² and 64 atoms; the film is strained by −1.5% and −2.1% in the plane and +1.9% along its normal", "values": {"valence_offset_eV": 0.62, "conduction_offset_eV": 0.74, "work_of_separation_J_per_m2": 0.53, "shortest_distance_across_A": 2.62, "interface_dipole_eV": 0.44, "alignment": "a broken gap (type III), with the lower conduction edge in SnSe and the higher valence edge in GaSb"}, "standard_errors": {"valence_offset_eV": 0.2, "conduction_offset_eV": 0.2, "interface_dipole_eV": 0.2}, "definitions": {"valence_offset_eV": "The film's valence edge less the substrate's.", "conduction_offset_eV": "The film's conduction edge less the substrate's.", "work_of_separation_J_per_m2": "The energy to part the interface into two relaxed slabs, with the film still strained.", "shortest_distance_across_A": "The shortest distance between an atom of the substrate and one of the film.", "interface_dipole_eV": "How far joining raises the film's levels against the substrate's, from where a common vacuum level puts them.", "standard_errors": "Rough allowances for tied endings, a field in a slab, charge in r²SCAN's bands or a semimetal's gap on the k-mesh. They aren't statistical, and leave out the method's own error."}, "search": ["the learned potential PET-MAD, with D3's dispersion, relaxed 32 placings of 2 pairs of endings, and has a work of separation of 0.54 J/m² for this one", "SnSe ends, before relaxing and in one cell of its face, in SnSe, SnSe at 2.8 Å", "GaSb(100) is made neutral by a partly filled outer plane, and ends, before relaxing and in 2 cells of its face, in Ga, Sb₂ at 1.5 Å"], "other_endings": ["in the same DFT with GaSb ending in Sb, Ga₂ at 1.5 Å, which ranks 0.26 J/m² behind: valence offset +0.23 eV, conduction offset +0.35 eV, dipole +0.69 eV and work of separation 0.50 J/m², with a bare ionisation energy of 4.91 eV for GaSb and Sb–Sn nearest across (its joined cell's furthest atom, of Sb, moved 0.91 Å; less sure, for next to no gap in the joined cell and states deep in a bare slab's gap)"], "bonding": "shortest distance across 2.62 Å (Ga–Se, the film's atom first); contacts within 1.17 times their covalent radii and 0.7 Å of both atoms' shortest: Ga–Se 2.8 per nm² at 2.62 Å", "structure": {"cell_A": [[4.228, 4.255, 0.0], [-4.228, 4.255, 0.0], [0.0, 0.0, 60.48]], "symbols": "Sn Se Se Sn Sn Se Se Sn Sn Se Se Sn Sn Se Se Sn Sn Se Se Sn Sn Se Se Sn Sn Se Se Sn Sn Se Se Sn Ga Sb Sb Ga Ga Sb Sb Ga Ga Sb Sb Ga Ga Sb Sb Ga Ga Sb Sb Ga Ga Sb Sb Ga Ga Sb Sb Ga Ga Sb Sb Ga", "substrate_atoms": 32, "positions_from_the_learned_potential_A": [[-3.31, 4.09, 7.27], [-1.04, 6.31, 7.51], [-3.16, 4.18, 9.97], [-1.21, 6.19, 10.22], [1.06, 2.13, 13.21], [-1.06, 4.26, 13.45], [1.06, 2.13, 15.91], [-1.06, 4.26, 16.16], [-3.17, 4.26, 19.07], [-1.06, 6.38, 19.32], [-3.17, 4.26, 21.78], [-1.06, 6.38, 22.03], [0.56, 2.23, 24.88], [3.05, 4.36, 25.29], [0.98, 2.26, 27.87], [-1.16, 4.44, 28.04], [0.92, 4.09, 7.27], [-1.04, 2.06, 7.51], [1.07, 4.18, 9.97], [-1.21, 1.94, 10.22], [1.06, 6.38, 13.21], [3.17, 4.26, 13.45], [1.06, 6.38, 15.91], [3.17, 4.26, 16.16], [1.06, 4.26, 19.07], [-1.06, 2.13, 19.32], [1.06, 4.26, 21.78], [-1.06, 2.13, 22.03], [0.76, 6.61, 24.98], [-1.32, 4.2, 25.28], [0.83, 6.33, 27.67], [2.88, 4.45, 28.04], [0.92, 6.01, 53.21], [-3.31, 4.24, 53.1], [0.93, 3.53, 53.1], [3.04, 3.88, 51.46], [-1.19, 3.88, 51.46], [-1.2, 1.76, 49.87], [-1.18, 6.01, 49.87], [0.92, 6.01, 48.31], [0.92, 1.75, 48.31], [-3.3, 3.88, 46.76], [0.92, 3.88, 46.76], [3.04, 3.88, 45.2], [-1.19, 3.88, 45.2], [-1.19, 1.75, 43.65], [-1.19, 6.01, 43.65], [0.92, 6.01, 42.09], [0.92, 1.75, 42.09], [-3.3, 3.88, 40.54], [0.92, 3.88, 40.54], [3.04, 3.88, 38.97], [-1.19, 3.88, 38.97], [-1.19, 1.75, 37.42], [-1.19, 6.01, 37.42], [0.92, 6.01, 35.86], [0.92, 1.75, 35.86], [-3.31, 3.9, 34.33], [0.92, 3.86, 34.32], [3.04, 3.9, 32.73], [-1.21, 3.9, 32.74], [-1.56, 1.77, 31.17], [-0.85, 6.01, 31.16], [0.91, 1.89, 30.4]], "relaxed_positions_A": [[-3.31, 4.09, 7.27], [-1.04, 6.31, 7.51], [-3.16, 4.18, 9.97], [-1.21, 6.19, 10.22], [1.06, 2.13, 13.21], [-1.06, 4.26, 13.45], [1.06, 2.13, 15.91], [-1.06, 4.26, 16.16], [-3.17, 4.26, 19.07], [-1.06, 6.38, 19.32], [-3.17, 4.26, 21.78], [-1.06, 6.38, 22.03], [0.61, 2.22, 24.97], [3.08, 4.33, 25.28], [0.97, 2.2, 27.88], [-1.13, 4.49, 28.05], [0.92, 4.09, 7.27], [-1.04, 2.06, 7.51], [1.07, 4.18, 9.97], [-1.21, 1.94, 10.22], [1.06, 6.38, 13.21], [3.17, 4.26, 13.45], [1.06, 6.38, 15.91], [3.17, 4.26, 16.16], [1.06, 4.26, 19.07], [-1.06, 2.13, 19.32], [1.06, 4.26, 21.78], [-1.06, 2.13, 22.03], [0.83, 6.61, 24.95], [-1.25, 4.23, 25.28], [0.89, 6.37, 27.64], [2.91, 4.49, 28.04], [0.9, 6.02, 53.18], [-3.33, 4.24, 53.06], [0.91, 3.53, 53.07], [3.02, 3.89, 51.43], [-1.21, 3.89, 51.43], [-1.22, 1.76, 49.84], [-1.2, 6.01, 49.84], [0.9, 6.01, 48.28], [0.9, 1.76, 48.28], [-3.32, 3.88, 46.73], [0.9, 3.88, 46.73], [3.02, 3.88, 45.17], [-1.21, 3.88, 45.17], [-1.21, 1.76, 43.62], [-1.21, 6.01, 43.62], [0.9, 6.01, 42.06], [0.9, 1.76, 42.06], [-3.32, 3.88, 40.51], [0.9, 3.88, 40.51], [3.02, 3.88, 38.94], [-1.21, 3.88, 38.94], [-1.21, 1.76, 37.39], [-1.21, 6.01, 37.39], [0.9, 6.01, 35.83], [0.9, 1.76, 35.83], [-3.33, 3.9, 34.29], [0.9, 3.87, 34.28], [3.03, 3.92, 32.72], [-1.22, 3.92, 32.72], [-1.58, 1.77, 31.12], [-0.87, 6.02, 31.11], [0.88, 1.9, 30.48]], "largest_force_eV_per_A": 0.02}, "notes_on_the_results": {"warnings": ["GaSb's bare levels, and so the dipole, are those of its partly filled plane, and may be far from a real surface's. So may the line-up, where the crystals hardly bond.", "In r²SCAN's narrower gaps the two crystals' bands overlap, so charge that passes between them may make the offsets too small.", "Alone, the slab of GaSb has rearranged, moving an atom of Ga by 1.3 Å, much as in the joined cell. Its bare levels are that slab's, and the work is measured against it."]}, "run_times": ["structure search with the learned potential PET-MAD and D3 (64 atoms): 193 s on 16 vCPUs (Intel Xeon).", "r²SCAN+rVV10 potentials and edges of a bulk crystal in our DFT code, 2 runs (2 to 4 atoms): 4 to 6 s each on 16 vCPUs (AMD EPYC).", "HSE06 band edges of a bulk crystal in our DFT code, 2 runs (2 to 4 atoms): 8 to 9 s each on 16 vCPUs (AMD EPYC).", "r²SCAN+rVV10 relaxation of a slab in our DFT code, 6 runs (32 to 64 atoms): 63 to 1,104 s each on 16 vCPUs (AMD EPYC, Intel Xeon).", "r²SCAN+rVV10 single point of a slab in our DFT code, 5 runs (32 to 64 atoms): 21 to 227 s each on 16 vCPUs (AMD EPYC, Intel Xeon)."]}